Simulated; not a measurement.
{"formula": "SnIr2S5", "space_group": "P2/m", "property": "Bader charges", "method": {"name": "r²SCAN+rVV10, with Bader's analysis of the density", "program": "our DFT code", "known_error": "In our tests on over 100 crystals, our DFT code's and VASP's mean charges of an element differed by 0.01 e in the median, and by about 0.3 e at most, in perchlorates, where our DFT code's match a calculation with all the electrons."}, "notes": ["Sites are numbered by element in the order of the structure's list, and are given only where an element's atoms differ by 0.05 e or more.", "A Bader charge is not an oxidation state: in a salt it's usually smaller, and in an alloy it also counts how the atoms share the space.", "Our own script averages the atoms' charges, and gives any maximum of the density on a bond between two like atoms of a non-metal or metalloid to those atoms.", "The values leave out spin–orbit coupling.", "The remaining notes are on the crystal's structure and ground state.", "The gap in r²SCAN+rVV10 is typically 20 to 30% too narrow, by our tests."], "values": {"mean_charges_e": {"Sn": 1.33, "Ir": 0.45, "S": -0.45}, "charges_of_unlike_sites_e": {"Ir1": 0.31, "Ir2": 0.59, "S1": -0.55, "S2": -0.2, "S3": -0.28, "S4": -0.79, "S5": -0.41}, "mean_basin_volumes_Å3": {"Sn": 18.4, "Ir": 16.1, "S": 20.9}}, "structure": {"cell": {"a": 7.27, "b": 3.59, "c": 12.171, "beta": 102.78}, "sites": [["Sn", "2m", 0.1696, 0, 0.3439], ["Ir", "2m", 0.2499, 0, 0.1441], ["Ir", "2n", 0.2559, 0.5, 0.8526], ["S", "2m", 0.1842, 0, 0.7189], ["S", "2m", 0.3424, 0, 0.9737], ["S", "2n", 0.0427, 0.5, 0.0992], ["S", "2n", 0.245, 0.5, 0.4757], ["S", "2n", 0.4618, 0.5, 0.2154]], "relaxed_in": "r²SCAN+rVV10", "starting_structure": "a guess, made by putting other elements into another crystal's structure, and relaxing or resizing it with learned potentials"}, "ground_state": {"method": "r²SCAN+rVV10", "program": "our DFT code", "energy_above_hull_meV_per_atom": 0, "magnetic_order": "none"}, "run_times": {"this_property": ["Our DFT code, r²SCAN+rVV10 single point with Bader charges (16 atoms, 120 k-points): 15 s on 16 vCPUs (AMD EPYC)."]}}